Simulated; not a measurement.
{"property": "nucleation of a metal on a surface: a small cluster, flat against heaped", "metal": "Cu", "atoms": 6, "substrate": "monolayer h-BN", "series": ["Cu clusters on monolayer h-BN, by the number of atoms", "Clusters of 6 atoms on monolayer h-BN, by the metal", "Clusters of 6 Cu atoms, by the substrate"], "slab": "It's one free-standing layer. Its cell has 50 atoms.", "method": "Plane-wave PAW DFT in our DFT code, with a dipole correction, a 2×2 k-mesh and 0.03 eV of Gaussian smearing, from which the energies are extrapolated to none. r²SCAN+rVV10 (cutoff 510 eV) chose the structures. PBEsol (510 eV) and rev-vdW-DF2 (510 eV) relaxed those again wherever they give a value, with no wider search. Each of these has its own lattice constant. HSE06+D3(BJ) (510 eV) gives single points on r²SCAN+rVV10's structures. In our DFT code each final energy had a search for lower electronic states with collinear spins, which doesn't try every magnetic order. There is no spin–orbit, zero-point or thermal term, and no vibrations were calculated. The free atom is in each method's lowest state, which needn't be the real atom's.", "search": "The learned potentials PET-MAD-S v1.6.0 and PET-OMat-S v1.0.0 (with D3) and a third one relaxed 490 random, grown and altered starts, and any that split or came within 4.3 Å of its periodic image was dropped. r²SCAN+rVV10 at 450 eV on a 1×1 k-mesh shifted off Γ began to relax 22 of their low structures, and went on with 8, of which 4 had the full settings. A potential also chose some of the relaxations' steps, but every structure here ends on DFT's own forces (at most 0.06 eV/Å, or 0.08 in the other relaxed methods).", "definitions": "A cluster is heaped if an atom sits on top of others, or stands over 1.2 Å above one and clearly further from the slab, so an upright one counts. Any other is called flat, and can be tilted, puckered or even three-dimensional. Either may be a saddle. One under which a bond of the slab has parted counts apart, as reacted. Reactions, alloying and defects weren't searched for. But for their difference, the energies are of the lower of flat and heaped, and a positive binding is a gain.", "known_errors": "This method missed our own marks against measurements. In r²SCAN+rVV10, dimers' binding on metals had a median error of 47% (0.09 eV; always guessing the measured median gives 34%), too strong in 6 of 14, with the right sign in 10 of 11 changes over 0.1 eV. Lone atoms' binding, nearly all on metals, had a median error of 26% (0.53 eV; always guessing the measured median gives 15%), too strong in 21 of 26, with the right sign in 48 of 62 changes over 0.1 eV. Whether the flat cluster of six is the lower gave the observed wetting in 50 of 59 pairs, and wrongly said 'wets' in 9 and 'does not wet' in 0, while guessing that metals alone are wetted gets 50. No nitride, silica or passivated face was among these. A search of twice the effort from another seed, on 25 random pairs of this sort, ended over 0.1 eV lower for 8 of 129 structures and as much higher for 1 (by at most 1.2 eV, or 11% of that one's binding against free atoms). It found 6 forms that the first hadn't, and missed 3. With a denser mesh (and a metal one layer thicker) or a wider sheet, the binding per atom of 12 clusters of four against free atoms moved by at most 0.09 eV (2%). Heaped less flat moved by at most 0.11 eV (10% of its mean size), but for one case whose new search missed the lowest heap, by 2.0 eV.", "note": "Its flat form's atoms differ in height by 1.1 Å, so that form isn't a level layer.", "energies_eV": {"heaped less flat, for the whole cluster (positive if flat is lower)": {"r²SCAN+rVV10": -0.27, "PBEsol": -0.39, "rev-vdW-DF2": -0.12, "HSE06+D3(BJ)": -0.09}, "binding per atom, against lone adatoms": {"r²SCAN+rVV10": 1.72, "PBEsol": 1.82, "rev-vdW-DF2": 1.67, "HSE06+D3(BJ)": 1.63}, "binding of the last atom, against a lone adatom": {"r²SCAN+rVV10": 2.55, "PBEsol": 2.64, "rev-vdW-DF2": 2.46}, "energy per atom over the bulk metal": {"r²SCAN+rVV10": 1.84, "PBEsol": 1.78, "rev-vdW-DF2": 1.57}, "binding per atom, against free atoms": {"r²SCAN+rVV10": 2.29, "PBEsol": 2.29, "rev-vdW-DF2": 2.03, "HSE06+D3(BJ)": 1.87}, "binding against two clusters, of 4 and 2 atoms": {"r²SCAN+rVV10": 2.37, "PBEsol": 2.2, "rev-vdW-DF2": 1.98, "HSE06+D3(BJ)": 2.1}, "binding against two clusters, of 3 and 3 atoms": {"r²SCAN+rVV10": 3.28, "PBEsol": 3.29, "rev-vdW-DF2": 2.94}}, "agreement_on_the_sign": {"heaped less flat, for the whole cluster (positive if flat is lower)": "all 4 DFT methods agree", "binding per atom, against lone adatoms": "all 4 DFT methods agree"}, "structures_in_r²SCAN+rVV10": {"surface_cell_ang": [[12.5, 0.0], [6.25, 10.82]], "flat": {"shape": "three-dimensional", "raised_atoms": 0, "distances_between_neighbours_ang": [2.3, 2.3, 2.32, 2.32, 2.32, 2.32, 2.34, 2.36, 2.36], "each_atom's_nearest_in_the_slab_ang": ["N 3.21", "N 3.16, B 3.39, B 3.43, B 3.50", "N 3.38", "N 3.38", "N 2.12", "N 3.16, B 3.40, B 3.42, B 3.49"], "heights_over_the_clean_slab's_highest_atom_but_H_ang": [3.09, 3.06, 3.23, 3.24, 2.14, 3.06], "largest_move_of_a_slab_atom_but_H_ang": 0.14, "bader_charge_e": 0.05, "atoms'_Hirshfeld_moments_muB": [0.0, 0.0, 0.0, 0.0, 0.0, 0.0], "moment_of_the_cell_muB": 0.0, "highest_filled_and_lowest_empty_level_on_the_mesh_from_the_vacuum_eV": [-4.83, -2.99], "binding_within_the_cluster_lifted_off_and_frozen_eV": 12.22, "binding_of_that_frozen_cluster_to_the_slab_eV": 1.26, "distance_to_its_periodic_image_ang": 7.9, "atoms_from_its_middle_ang": ["Cu -1.14 0.65 0.12", "Cu 0.03 2.63 0.09", "Cu 1.22 0.65 0.26", "Cu 0.06 -1.38 0.27", "Cu 2.10 -1.20 -0.83", "Cu -2.26 -1.35 0.09"], "nearest_slab_atoms_ang": ["N 2.56 -1.47 -2.88", "B 1.29 -2.20 -2.98", "B 2.56 0.00 -2.98", "B 3.83 -2.20 -2.88", "N 0.06 -1.47 -3.11", "N 1.31 0.70 -3.11", "N -2.44 -1.47 -3.06", "N 0.06 2.86 -3.06", "N -1.19 0.70 -3.09", "B 0.06 -0.02 -3.10", "N 1.31 -3.64 -2.96", "N 3.81 0.70 -2.96", "B -1.19 2.14 -3.04"]}, "heaped": {"shape": "three-dimensional", "raised_atoms": 4, "distances_between_neighbours_ang": [2.29, 2.31, 2.32, 2.33, 2.38, 2.4, 2.4, 2.4, 2.4, 2.41, 2.42, 2.43], "each_atom's_nearest_in_the_slab_ang": ["N 3.50", "B 3.23", "N 4.31", "B 3.45", "N 3.69", "N 2.03"], "heights_over_the_clean_slab's_highest_atom_but_H_ang": [3.42, 3.15, 4.42, 3.46, 3.6, 2.16], "largest_move_of_a_slab_atom_but_H_ang": 0.12, "bader_charge_e": 0.04, "atoms'_Hirshfeld_moments_muB": [0.0, 0.0, 0.0, 0.0, 0.0, 0.0], "moment_of_the_cell_muB": 0.0, "highest_filled_and_lowest_empty_level_on_the_mesh_from_the_vacuum_eV": [-4.35, -3.14], "binding_within_the_cluster_lifted_off_and_frozen_eV": 12.31, "binding_of_that_frozen_cluster_to_the_slab_eV": 1.44, "distance_to_its_periodic_image_ang": 8.5, "atoms_from_its_middle_ang": ["Cu 0.69 -1.64 0.06", "Cu -1.68 -1.40 -0.22", "Cu -0.56 0.17 1.05", "Cu 0.05 2.19 0.10", "Cu 1.70 0.45 0.23", "Cu -0.20 0.21 -1.21"], "nearest_slab_atoms_ang": ["N -0.19 0.24 -3.24", "B -1.47 -0.49 -3.31", "B -0.20 1.70 -3.31", "B 1.07 -0.49 -3.34", "N -1.45 -1.93 -3.40", "N -2.70 0.24 -3.37", "N -1.45 2.41 -3.36", "N 1.06 -1.93 -3.42", "N 1.06 2.41 -3.38", "N 2.31 0.24 -3.41"]}}, "states_in_HSE06+D3(BJ)": {"flat": {"moment_of_the_cell_muB": 0.0, "highest_filled_and_lowest_empty_level_on_the_mesh_from_the_vacuum_eV": [-5.11, -2.6]}, "heaped": {"moment_of_the_cell_muB": 0.0, "highest_filled_and_lowest_empty_level_on_the_mesh_from_the_vacuum_eV": [-4.35, -2.72]}, "clean slab": {"band_edges_from_the_vacuum_on_a_3x3_mesh_through_Gamma_eV": [-6.57, -0.9]}, "D3's_part_of_heaped_less_flat_which_can_jump_with_coordination_eV": 0.15}, "beyond_DFT": "RPA single points on r²SCAN+rVV10's structures put the heaped cluster -0.13 eV from the flat one. They take PBEsol's orbitals without spin, a cutoff of 570 eV, a screening cutoff of 300 eV and the same k-mesh, and their convergence in those wasn't tested.", "lone_adatom": {"binding_against_the_free_atom_eV": {"r²SCAN+rVV10": 0.57, "PBEsol": 0.48, "rev-vdW-DF2": 0.36, "HSE06+D3(BJ)": 0.24}, "in_r²SCAN+rVV10": {"each_atom's_nearest_in_the_slab_ang": ["N 2.09"], "heights_over_the_clean_slab's_highest_atom_but_H_ang": [2.15], "largest_move_of_a_slab_atom_but_H_ang": 0.06, "bader_charge_e": 0.01, "atoms'_Hirshfeld_moments_muB": [0.8], "moment_of_the_cell_muB": 1.0, "highest_filled_and_lowest_empty_level_on_the_mesh_from_the_vacuum_eV": [-4.33, -2.77]}}, "free_atom's_unpaired_electrons": {"r²SCAN+rVV10": 1.0, "PBEsol": 1.0, "rev-vdW-DF2": 1.0, "HSE06+D3(BJ)": 1.0, "r²SCAN+rVV10 in VASP": 1.0}, "bulk_metal_cohesive_energy_eV": {"r²SCAN+rVV10": 4.14, "PBEsol": 4.08, "rev-vdW-DF2": 3.6}, "clean_slab_in_r²SCAN+rVV10": {"band_edges_from_the_vacuum_on_a_3x3_mesh_through_Gamma_eV": [-6.04, -0.84]}, "other_runs": "Those of the lone adatom, the clean slab and the other references are in this pair's record of two atoms, and each smaller cluster's in its own.", "run_times": ["relaxations with a learned potential, and not DFT, 5 runs (56 atoms): 1 to 22 s each on one shared H100.", "search for a cluster's structures on the learned potential PET-MAD-S v1.6.0 (56 atoms): 411 s on 8 vCPUs (AMD EPYC).", "search for a cluster's structures on the learned potential PET-OMat-S v1.0.0 (56 atoms): 220 s on 8 vCPUs (Intel Xeon).", "r²SCAN+rVV10 points of a first look at a cluster, in our DFT code, 8 runs (56 atoms): 36 to 48 s each on 8 vCPUs (AMD EPYC).", "r²SCAN+rVV10 points of a first look at a cluster (first steps chosen on PET-OMat-S v1.0.0, corrected to them), in our DFT code, 9 runs (56 atoms): 43 to 71 s each on 8 vCPUs (AMD EPYC).", "r²SCAN+rVV10 points of a first look at a cluster (first steps chosen on PET-MAD-S v1.6.0, corrected to them), in our DFT code, 5 runs (56 atoms): 45 to 65 s each on 8 vCPUs (AMD EPYC).", "r²SCAN+rVV10 points that relax a cluster, in our DFT code (56 atoms): 23 s on 8 vCPUs (AMD EPYC).", "r²SCAN+rVV10 points that relax a cluster (first steps chosen on PET-OMat-S v1.0.0, corrected to them), in our DFT code, 3 runs (56 atoms): 16 to 22 s each on 8 vCPUs (AMD EPYC).", "r²SCAN+rVV10 points that relax a cluster, with the search for lower states (first steps chosen on PET-OMat-S v1.0.0, corrected to them), in our DFT code, 2 runs (56 atoms): 160 to 161 s each on 16 vCPUs (AMD EPYC).", "r²SCAN+rVV10 points that relax a cluster, with the search for lower states (first steps chosen on PET-MAD-S v1.6.0, corrected to them), in our DFT code (56 atoms): 125 s on 16 vCPUs (AMD EPYC).", "r²SCAN+rVV10 points that relax a cluster, with the search for lower states, in our DFT code (56 atoms): 141 s on 16 vCPUs (AMD EPYC).", "PBEsol points that relax a cluster, with the search for lower states (first steps chosen on PET-MAD-S v1.6.0, corrected to them), in our DFT code (56 atoms): 39 s on 16 vCPUs (AMD EPYC).", "rev-vdW-DF2 points that relax a cluster, with the search for lower states (first steps chosen on PET-MAD-S v1.6.0, corrected to them), in our DFT code (56 atoms): 61 s on 16 vCPUs (AMD EPYC).", "HSE06+D3(BJ) single point of a cluster on its slab, with the search for lower states, in our DFT code, 2 runs (56 atoms): 24 to 28 s each on one H200.", "r²SCAN+rVV10 single points of a cluster lifted off its slab, with the search for lower states, in our DFT code, 2 runs (6 atoms): 62 to 276 s each on 8 vCPUs (AMD EPYC).", "PBEsol points that relax a cluster, with the search for lower states (first steps chosen on PET-OMat-S v1.0.0, corrected to them), in our DFT code (56 atoms): 54 s on 16 vCPUs (AMD EPYC).", "rev-vdW-DF2 points that relax a cluster, with the search for lower states (first steps chosen on PET-OMat-S v1.0.0, corrected to them), in our DFT code (56 atoms): 62 s on 16 vCPUs (AMD EPYC).", "RPA single points on PBEsol's orbitals in our DFT code (56 atoms): 566 s on one H100."]}